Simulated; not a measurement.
{"formula": "La2AgGa3", "space_group": "P3m1", "property": "Bader charges", "method": {"name": "r²SCAN, with Bader's analysis of the density", "program": "our DFT code", "known_error": "In our tests on over 100 crystals, our DFT code's and VASP's mean charges of an element differed by 0.01 e in the median, and by about 0.3 e at most, in perchlorates, where our DFT code's match a calculation with all the electrons."}, "notes": ["Sites are numbered by element in the order of the structure's list, and are given only where an element's atoms differ by 0.05 e or more.", "A Bader charge is not an oxidation state: in a salt it's usually smaller, and in an alloy it also counts how the atoms share the space.", "Our own script averages the atoms' charges, and gives any maximum of the density on a bond between two like atoms of a non-metal or metalloid to those atoms.", "Electrons between the atoms, as in an electride, count as an atom's unless the density has a maximum there."], "structure": {"cell": {"a": 4.59, "c": 7.908}, "sites": [["La", "1a", 0, 0, 0], ["La", "1a", 0, 0, 0.4789], ["Ag", "1b", "1/3", "2/3", 0.222], ["Ga", "1b", "1/3", "2/3", 0.78], ["Ga", "1c", "2/3", "1/3", 0.2659], ["Ga", "1c", "2/3", "1/3", 0.6939]], "relaxed_in": "r²SCAN", "starting_structure": "a guess, made by putting other elements into another crystal's structure, and relaxing or resizing it with learned potentials"}, "values": {"mean_charges_e": {"La": 1.44, "Ag": -0.87, "Ga": -0.67}, "charges_of_unlike_sites_e": {"Ga1": -0.77, "Ga2": -0.57, "Ga3": -0.69}, "mean_basin_volumes_Å3": {"La": 23.5, "Ag": 24.4, "Ga": 24.3}}, "ground_state": {"method": "r²SCAN", "program": "our DFT code", "energy_above_hull_meV_per_atom": 56, "magnetic_order": "none"}, "run_times": {"this_property": ["Our DFT code, r²SCAN single point with Bader charges (6 atoms, 847 k-points): 57 s on 4 vCPUs (Intel Xeon)."]}}